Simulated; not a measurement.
{"formula": "Pt5Ge", "space_group": "C2/m", "property": "plasma frequency and Fermi velocity", "method": {"name": "r²SCAN", "program": "The DFT code and BoltzTraP2 26.3.1", "known_error": "In our tests on 28 metals, its plasma frequencies missed the measured ones by 13% in the median and were mostly too high, most of all in the magnets Fe and FeSn, at 1.7 and 2.6 times the measured."}, "notes": ["BoltzTraP2 interpolated the bands from 4730 irreducible k-points. The sums over the Fermi surface are at 300 K, without spin–orbit coupling. The plasma frequency is Drude's, unscreened. All electrons are taken to have one mean free path λ, which isn't calculated. Correlations that make electrons heavier are left out."], "caution": "The crystal's structure or ground state is in some doubt; see the notes after the results.", "values": {"plasma_frequency_eV": 4.09, "rms_fermi_velocity_1e5_m_per_s": 3.89, "resistivity_times_mean_free_path_1e-16_ohm_m2": 12.5, "lowest_plasma_frequency_eV": 3.8, "highest_plasma_frequency_eV": 4.26, "resistivity_times_mean_free_path_along_best_axis_1e-16_ohm_m2": 11.8, "resistivity_times_mean_free_path_along_worst_axis_1e-16_ohm_m2": 14.0}, "structure": {"cell": {"a": 8.567, "b": 3.906, "c": 5.602, "beta": 100.91}, "sites": [["Pt", "2a", 0, 0, 0], ["Pt", "4i", 0.3246, 0, 0.1565], ["Pt", "4i", 0.3503, 0, 0.6522], ["Ge", "2c", 0, 0, 0.5]], "relaxed_in": "r²SCAN", "starting_structure": "a guess, made by putting other elements into a known structure and scaling its cell"}, "ground_state": {"method": "r²SCAN", "program": "dft", "energy_above_hull_meV_per_atom": 102, "magnetic_order": "none"}, "notes_on_the_results": {"notes": ["The plasma frequency is 4.26 eV along c, 4.20 along b and 3.80 normal to the bc plane, with a root mean square of 4.09. On their own k-mesh, these sums have 0.65 states per eV and atom at the Fermi level.", "The resistivity times λ is 11.8 × 10⁻¹⁶ Ω m² at 2° from c, 12.0 along b and 14.0 at 2° from the normal to the bc plane, with a harmonic mean of 12.5.", "The remaining notes are on the crystal's structure and ground state.", "Started from a learned potential's guess instead, DFT relaxes the crystal into another form, with space group C2/m and 15.36 Å³ per atom, which is 23 meV per atom lower.", "Another structure of this formula, one built by analogy with a form of Pd₅Ge, in space group C2/m too but with its atoms arranged differently, lies 86 meV per atom below the crystal."]}, "run_times": {"this_property": ["r²SCAN single point with band energies, 10 runs (6 atoms, 480 k-points): from 8 s (bands at 262 k-points) to 21 s (bands at 1,577 k-points) on 16 vCPUs (AMD EPYC), summing to 2.5 min.", "BoltzTraP2, band interpolation and Boltzmann transport, 3 runs (6 atoms, 5 bands): from 6 s (262 irreducible k-points) to 16 s (1,813 irreducible k-points) on 4 vCPUs (Intel Xeon), summing to 29 s.", "BoltzTraP2, band interpolation and Boltzmann transport (6 atoms, 5 bands, 4,730 irreducible k-points): 53 s on 32 vCPUs (AMD EPYC).", "Together these used 69 vCPU-minutes."]}}